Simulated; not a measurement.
{"material": "Fddd Sc₂S₃(001) on P-4m2 InGaAs₂(100) [zincblende (110)]", "family": "junctions of semiconductors and insulators", "design": {"substrate": "InGaAs2", "film": "Sc2S3", "fit": 1}, "method": "One abrupt interface between two stoichiometric slabs in vacuum, at 0 K, with the film strained to the substrate. Indices are on the axes of each space group's standard setting. Each crystal was relaxed beforehand in r²SCAN+rVV10 in VASP. The learned potential PET-MAD ranked its faces and endings, and with D3 chose the arrangement, and but for magnetic metals and some other magnets set the film's thinning and inner displacements and each slab's far face, which DFT holds as they are. r²SCAN+rVV10 in our DFT code (PAW, 480 eV, dipole correction) relaxed up to 6 Å on each side of the interface, and the same atoms of each slab alone, for up to three pairs of endings. The values are those of the pair with the highest work of separation less the cost of its two cuts, which is the potential's less what the bare slabs gain in DFT. Band edges are those of the unstrained bulk crystals in HSE06, plus any spin–orbit shift from r²SCAN in VASP, lined up by the atoms' potentials in each slab's middle, and followed to the interface along any field there.", "check_against_measurements": {"summary": "The valence offsets were compared with published measurements on 103 pairs, whatever face was measured, and the conduction offsets on 40, many of them derived from measured gaps. They were 0.91 and 0.93 eV off (root mean square). Half of the valence offsets were within 0.38 eV, but 19 missed by over 1 eV, and the worst by 3.9 eV. Sorted afterwards, those with a face that is said to be made neutral by a partly filled plane, or with a warning of a field, did no better than predicting no change, and those with a gap of over 6 eV were about 1.2 eV off. The work and the dipole are unchecked. About a fifth of the library was added after this comparison: most of its magnets, ordered alloys and semimetals, every crystal of over 24 atoms, and those with Pr, Nd or a noble gas.", "properties": {"valence offset": {"bar": "missed, with a mean error in a change of 0.92 eV, against a bar of 0.35 and 1.76 for predicting no change", "least_change_taken_as_resolved": "0.95 eV"}, "conduction offset": {"bar": "missed, with a mean error in a change of 0.70 eV, against a bar of 0.35 and 1.42 for predicting no change", "least_change_taken_as_resolved": "0.95 eV"}}}, "known_limit": "Our DFT code often warns that a k-mesh, which is shifted off Γ, lacks the crystal's symmetry. For 107 bulk crystals with that warning, the HSE06 gaps were within 0.1 eV of VASP's. Its effect on the slabs is untested.", "warnings": ["Under this face, InGaAs₂'s ordered cell has planes with unlike shares of In and Ga, where a random alloy's are alike. So its bare levels and the values belong to this ordering and ending, and needn't be the alloy's.", "InGaAs₂ is a small ordered cell, which stands for a crystal whose mixed atoms are usually disordered. Its gap and band edges may differ from a random one's by a few tenths of an eV.", "Nothing tests how far the two crystals would react in time, or whether this interface could be grown. Other faces, endings or oxygen contents can give very different values."], "substrate": {"formula": "InGaAs2", "space_group": "P-4m2", "lattice_lengths_A": [4.129, 4.129, 5.929], "face": "(100)", "cells_in_the_ending": 1, "outer_planes_before_relaxing": "InAs, GaAs at 2.1 Å", "on_the_relaxed_bare_face": "each element's outermost atom lies at a depth of 0.0 Å for As, 0.6 Å for In and 2.2 Å for Ga", "hse06_gap_eV": 0.56, "r2scan_rvv10_gap_without_spin_orbit_coupling_eV": 0.33, "spin_orbit_coupling_included": true, "bare_ionisation_energy_eV": 4.94, "bare_electron_affinity_eV": 4.38}, "film": {"formula": "Sc2S3", "space_group": "Fddd", "lattice_lengths_A": [7.385, 10.382, 22.053], "face": "(001)", "cells_in_the_ending": 1, "outer_planes_before_relaxing": "ScS₂, Sc₂S₂ at 1.8 Å", "on_the_relaxed_bare_face": "each element's outermost atom lies at a depth of 0.0 Å for S and 0.3 Å for Sc", "note": "The lattice lengths are the unstrained crystal's, and the bare levels the strained film's.", "hse06_gap_eV": 1.93, "r2scan_rvv10_gap_without_spin_orbit_coupling_eV": 1.31, "spin_orbit_coupling_included": false, "bare_ionisation_energy_eV": 5.94, "bare_electron_affinity_eV": 4.01}, "fit": "2 cells of Sc₂S₃(001) on 3 of InGaAs₂(100), with [100] along [011], in 73.4 Å² and 152 atoms; the film is strained by −1.4% and −2.8% in the plane and +1.2% along its normal", "values": {"valence_offset_eV": -1.22, "conduction_offset_eV": 0.15, "work_of_separation_J_per_m2": 0.47, "shortest_distance_across_A": 2.75, "interface_dipole_eV": -0.22, "alignment": "straddling (type I), with the lower conduction edge in InGaAs₂ and the higher valence edge in InGaAs₂"}, "standard_errors": {}, "definitions": {"valence_offset_eV": "The film's valence edge less the substrate's.", "conduction_offset_eV": "The film's conduction edge less the substrate's.", "work_of_separation_J_per_m2": "The energy to part the interface into two relaxed slabs, with the film still strained.", "shortest_distance_across_A": "The shortest distance between an atom of the substrate and one of the film.", "interface_dipole_eV": "How far joining raises the film's levels against the substrate's, from where a common vacuum level puts them."}, "search": ["the learned potential PET-MAD, with D3's dispersion, relaxed 32 placings of 2 pairs of endings, and has a work of separation of 0.54 J/m² for this one", "InGaAs₂ ends, before relaxing and in one cell of its face, in InAs, GaAs at 2.1 Å", "Sc₂S₃ ends, before relaxing and in one cell of its face, in ScS₂, Sc₂S₂ at 1.8 Å", "InGaAs₂'s indices are on its ordered cell's axes, and its (100) is the (110) face of its parent zincblende"], "other_endings": ["in the same DFT with InGaAs₂ ending in GaAs, InAs at 2.1 Å, which ranks 0.21 J/m² behind: valence offset −0.77 eV, conduction offset +0.61 eV, dipole −0.01 eV and work of separation 0.25 J/m², with a bare ionisation energy of 5.18 eV for InGaAs₂ and S–As nearest across (its joined cell's furthest atom, of Ga, moved 0.71 Å; less sure, for next to no gap in the joined cell)"], "bonding": "shortest distance across 2.75 Å (S–In, the film's atom first); contacts within 1.17 times their covalent radii and 0.7 Å of both atoms' shortest: S–In 2.7 per nm² at 2.75–2.86 Å, Sc–As 2.7 per nm² at 2.84 Å", "structure": {"cell_A": [[4.129, 5.929, 0.0], [-8.257, 5.929, 0.0], [0.0, 0.0, 60.48]], "symbols": "Ga As In As Ga As In As Ga As In As Ga As In As Ga As In As Ga As In As Ga As In As Ga As In As Ga As In As Ga As In As Ga As In As Ga As In As Ga As In As Ga As In As Ga As In As Ga As In As Ga As In As Ga As In As Sc S S Sc S S Sc S S Sc Sc S S Sc S S Sc S S Sc Sc S S Sc S S Sc S S Sc Sc S S Sc S S Sc S S Sc Sc S S Sc S S Sc S S Sc Sc S S Sc S S Sc S S Sc Sc S S Sc S S Sc S S Sc Sc S S Sc S S Sc S S Sc", "substrate_atoms": 72, "positions_from_the_learned_potential_A": [[-2.07, 8.5, 8.22], [-4.13, 7.4, 7.45], [-4.13, 5.96, 9.69], [-2.07, 10.27, 9.88], [-2.06, 8.87, 11.92], [-4.13, 7.49, 11.86], [-4.13, 5.93, 13.96], [-2.06, 10.26, 13.96], [-2.06, 8.89, 16.02], [-4.13, 7.53, 16.02], [-4.13, 5.93, 18.09], [-2.06, 10.26, 18.09], [-2.06, 8.89, 20.15], [-4.13, 7.53, 20.15], [-4.13, 5.93, 22.22], [-2.06, 10.26, 22.22], [-2.06, 8.89, 24.28], [-4.13, 7.53, 24.28], [-4.08, 5.91, 26.29], [-2.03, 10.29, 26.39], [-2.01, 8.97, 28.48], [-4.05, 7.64, 28.26], [-3.98, 6.09, 30.26], [-6.24, 4.75, 30.46], [-6.2, 8.5, 8.22], [-0.0, 1.47, 7.45], [0.0, 0.03, 9.69], [2.06, 4.35, 9.88], [-6.19, 8.87, 11.92], [0.0, 1.56, 11.86], [0.0, 0.0, 13.96], [2.06, 4.33, 13.96], [2.06, 2.96, 16.02], [0.0, 1.6, 16.02], [0.0, 0.0, 18.09], [2.06, 4.33, 18.09], [2.06, 2.96, 20.15], [0.0, 1.6, 20.15], [0.0, 0.0, 22.22], [2.06, 4.33, 22.22], [2.06, 2.96, 24.28], [0.0, 1.6, 24.28], [0.0, 0.02, 26.36], [2.03, 4.42, 26.25], [-6.14, 8.91, 28.17], [-0.02, 1.68, 28.43], [3.82, 6.11, 30.53], [2.26, 4.06, 30.29], [-2.07, 2.57, 8.22], [-0.0, 7.4, 7.45], [0.0, 5.96, 9.69], [-2.07, 4.35, 9.88], [-2.06, 2.94, 11.92], [0.0, 7.49, 11.86], [-0.0, 5.93, 13.96], [-2.06, 4.33, 13.96], [-2.06, 2.96, 16.02], [0.0, 7.53, 16.02], [-0.0, 5.93, 18.09], [-2.06, 4.33, 18.09], [-2.06, 2.96, 20.15], [0.0, 7.53, 20.15], [-0.0, 5.93, 22.22], [-2.06, 4.33, 22.22], [-2.06, 2.96, 24.28], [0.0, 7.53, 24.28], [-0.07, 6.0, 26.41], [-2.06, 4.29, 26.34], [-2.16, 2.94, 28.38], [-0.05, 7.44, 28.68], [0.0, 5.31, 30.38], [-2.3, 4.16, 30.49], [1.53, 5.72, 52.76], [-0.43, 7.14, 53.03], [-4.77, 10.23, 53.03], [-1.57, 5.72, 51.24], [0.5, 4.23, 51.13], [-1.56, 1.28, 51.12], [-3.63, 2.75, 51.23], [-4.67, 10.2, 49.37], [-0.54, 7.17, 49.36], [1.53, 5.72, 49.26], [-1.57, 5.72, 47.48], [-1.58, 1.23, 47.43], [0.51, 4.28, 47.43], [-0.54, 2.75, 45.65], [-0.55, 7.17, 45.61], [-4.64, 10.2, 45.61], [1.53, 5.72, 45.57], [0.46, 4.21, 43.8], [-1.54, 1.3, 43.8], [-1.57, 5.72, 43.74], [-0.54, 2.76, 41.91], [-4.64, 10.19, 41.84], [-0.57, 7.17, 41.84], [-5.7, 8.68, 40.07], [-1.55, 1.31, 40.03], [0.48, 4.2, 40.03], [-7.76, 5.72, 39.99], [-0.53, 7.24, 38.22], [-4.68, 10.13, 38.21], [-0.54, 2.75, 38.16], [-5.69, 8.67, 36.39], [0.53, 4.22, 36.35], [-1.58, 1.31, 36.32], [1.56, 5.74, 34.57], [-4.65, 10.15, 34.46], [-0.45, 7.27, 34.37], [-0.52, 2.78, 34.56], [-1.49, 1.23, 32.64], [0.42, 4.33, 32.9], [-3.4, 2.82, 32.67], [-4.66, 5.72, 52.76], [-6.62, 7.14, 53.03], [-2.71, 4.3, 53.03], [-7.76, 5.72, 51.24], [-5.7, 4.23, 51.13], [-3.63, 7.21, 51.12], [-5.7, 8.68, 51.23], [-2.6, 4.27, 49.37], [-6.73, 7.17, 49.36], [-4.67, 5.72, 49.26], [-7.76, 5.72, 47.48], [-3.65, 7.16, 47.43], [-5.69, 4.28, 47.43], [-2.6, 8.68, 45.65], [-6.75, 7.17, 45.61], [-2.58, 4.27, 45.61], [-4.66, 5.72, 45.57], [-5.73, 4.21, 43.8], [-3.6, 7.23, 43.8], [-7.76, 5.72, 43.74], [-2.6, 8.69, 41.91], [-2.57, 4.26, 41.84], [-6.76, 7.17, 41.84], [-3.63, 2.75, 40.07], [-3.61, 7.24, 40.03], [-5.71, 4.2, 40.03], [-1.57, 5.72, 39.99], [-6.72, 7.24, 38.22], [-2.61, 4.2, 38.21], [-2.6, 8.68, 38.16], [-3.65, 2.77, 36.37], [-5.74, 4.18, 36.19], [-3.63, 7.19, 36.22], [-4.71, 5.74, 34.46], [-2.62, 4.26, 34.47], [-6.74, 7.22, 34.45], [-2.6, 8.6, 34.42], [-3.83, 7.26, 32.54], [-5.6, 4.06, 32.57], [-5.81, 8.82, 32.76]], "relaxed_positions_A": [[-2.07, 8.5, 8.22], [-4.13, 7.4, 7.45], [-4.13, 5.96, 9.69], [-2.07, 10.27, 9.88], [-2.06, 8.87, 11.92], [-4.13, 7.49, 11.86], [-4.13, 5.93, 13.96], [-2.06, 10.26, 13.96], [-2.06, 8.89, 16.02], [-4.13, 7.53, 16.02], [-4.13, 5.93, 18.09], [-2.06, 10.26, 18.09], [-2.06, 8.89, 20.15], [-4.13, 7.53, 20.15], [-4.13, 5.93, 22.22], [-2.06, 10.26, 22.22], [-2.06, 8.89, 24.28], [-4.13, 7.53, 24.28], [-4.15, 5.93, 26.33], [-2.1, 10.29, 26.28], [-2.17, 9.07, 28.4], [-4.13, 7.57, 28.36], [-4.26, 5.92, 30.36], [-6.41, 4.44, 30.46], [-6.2, 8.5, 8.22], [-0.0, 1.47, 7.45], [0.0, 0.03, 9.69], [2.06, 4.35, 9.88], [-6.19, 8.87, 11.92], [0.0, 1.56, 11.86], [0.0, 0.0, 13.96], [2.06, 4.33, 13.96], [2.06, 2.96, 16.02], [0.0, 1.6, 16.02], [0.0, 0.0, 18.09], [2.06, 4.33, 18.09], [2.06, 2.96, 20.15], [0.0, 1.6, 20.15], [0.0, 0.0, 22.22], [2.06, 4.33, 22.22], [2.06, 2.96, 24.28], [0.0, 1.6, 24.28], [-0.05, 0.02, 26.38], [1.99, 4.38, 26.27], [-6.2, 8.87, 28.23], [-0.12, 1.72, 28.4], [3.89, 5.98, 30.38], [2.13, 4.06, 30.35], [-2.07, 2.57, 8.22], [-0.0, 7.4, 7.45], [0.0, 5.96, 9.69], [-2.07, 4.35, 9.88], [-2.06, 2.94, 11.92], [0.0, 7.49, 11.86], [0.0, 5.93, 13.96], [-2.06, 4.33, 13.96], [-2.06, 2.96, 16.02], [0.0, 7.53, 16.02], [0.0, 5.93, 18.09], [-2.06, 4.33, 18.09], [-2.06, 2.96, 20.15], [0.0, 7.53, 20.15], [0.0, 5.93, 22.22], [-2.06, 4.33, 22.22], [-2.06, 2.96, 24.28], [0.0, 7.53, 24.28], [-0.1, 5.99, 26.42], [-2.13, 4.31, 26.35], [-2.25, 2.97, 28.42], [-0.17, 7.49, 28.62], [-0.09, 5.37, 30.32], [-2.35, 4.15, 30.57], [1.78, 5.69, 52.98], [-0.17, 7.1, 53.25], [-4.52, 10.2, 53.25], [-1.32, 5.68, 51.46], [0.75, 4.19, 51.35], [-1.31, 1.25, 51.34], [-3.38, 2.72, 51.45], [-4.41, 10.16, 49.59], [-0.28, 7.13, 49.58], [1.78, 5.68, 49.48], [-1.32, 5.69, 47.7], [-1.33, 1.2, 47.65], [0.76, 4.24, 47.65], [-0.28, 2.72, 45.87], [-0.3, 7.13, 45.83], [-4.39, 10.17, 45.83], [1.78, 5.68, 45.79], [0.71, 4.18, 44.02], [-1.28, 1.26, 44.02], [-1.32, 5.68, 43.96], [-0.28, 2.72, 42.12], [-4.38, 10.16, 42.06], [-0.32, 7.14, 42.06], [-5.44, 8.65, 40.29], [-1.29, 1.27, 40.25], [0.73, 4.17, 40.25], [-7.51, 5.68, 40.21], [-0.27, 7.2, 38.44], [-4.42, 10.09, 38.43], [-0.28, 2.72, 38.38], [-5.44, 8.64, 36.56], [0.77, 4.17, 36.55], [-1.32, 1.28, 36.53], [1.8, 5.71, 34.72], [-4.42, 10.11, 34.64], [-0.21, 7.22, 34.64], [-0.26, 2.73, 34.71], [-1.28, 1.2, 32.78], [0.64, 4.31, 33.06], [-3.2, 2.85, 32.95], [-4.41, 5.69, 52.98], [-6.37, 7.1, 53.25], [-2.46, 4.27, 53.25], [-7.51, 5.68, 51.46], [-5.44, 4.19, 51.35], [-3.38, 7.18, 51.34], [-5.44, 8.65, 51.45], [-2.35, 4.24, 49.59], [-6.48, 7.13, 49.58], [-4.41, 5.68, 49.48], [-7.51, 5.69, 47.7], [-3.39, 7.13, 47.65], [-5.43, 4.24, 47.65], [-2.35, 8.65, 45.87], [-6.49, 7.13, 45.83], [-2.33, 4.24, 45.83], [-4.41, 5.68, 45.79], [-5.48, 4.18, 44.02], [-3.35, 7.19, 44.02], [-7.51, 5.68, 43.96], [-2.35, 8.65, 42.12], [-2.32, 4.23, 42.06], [-6.51, 7.14, 42.06], [-3.38, 2.72, 40.29], [-3.36, 7.2, 40.25], [-5.46, 4.17, 40.25], [-1.32, 5.68, 40.21], [-6.47, 7.2, 38.44], [-2.36, 4.16, 38.43], [-2.35, 8.65, 38.38], [-3.39, 2.73, 36.57], [-5.48, 4.16, 36.5], [-3.38, 7.19, 36.48], [-4.44, 5.69, 34.68], [-2.32, 4.24, 34.76], [-6.47, 7.22, 34.62], [-2.32, 8.61, 34.62], [-3.6, 7.22, 32.69], [-5.28, 4.1, 33.02], [-5.54, 8.8, 32.87]], "largest_force_eV_per_A": 0.049}, "run_times": ["structure search with the learned potential PET-MAD and D3 (152 atoms): 306 s on 16 vCPUs (AMD EPYC).", "r²SCAN+rVV10 potentials and edges of a bulk crystal in our DFT code, 2 runs (4 to 20 atoms): 6 s each on 16 vCPUs (AMD EPYC).", "HSE06 band edges of a bulk crystal in our DFT code (4 atoms): 7 s on 16 vCPUs (AMD EPYC).", "HSE06 band edges of a bulk crystal in our DFT code (20 atoms): 10 s on 60 vCPUs (AMD EPYC).", "r²SCAN+rVV10 relaxation of a slab in our DFT code, 5 runs (72 to 152 atoms): 38 to 618 s each on 16 vCPUs (AMD EPYC, Intel Xeon).", "r²SCAN+rVV10 single point of a slab in our DFT code, 5 runs (72 to 152 atoms): 59 to 256 s each on 16 vCPUs (AMD EPYC, Intel Xeon)."]}